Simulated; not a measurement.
{"formula": "SnSbBS4", "space_group": "P2_1", "property": "effective masses", "method": {"name": "r²SCAN+rVV10 without spin–orbit coupling or phonons, as the bare bands' conductivity masses, averaged over each edge's carriers at 300 K", "program": "The DFT code and BoltzTraP2 26.3.1", "known_error": "In our tests against HSE06 with spin–orbit coupling, r²SCAN's mean masses were 8% off for the electrons of 12 semiconductors and 13% off for the holes of nine, which were mostly too light."}, "notes": ["A carrier's mass is the harmonic mean over directions.", "The distance to the next band is the least at one k-point, among the states within 0.1 eV of the edge.", "Spin–orbit coupling on its heavy atoms can change the masses markedly.", "Coordinates of k are in the reciprocal axes of the conventional cell.", "The remaining notes are on the crystal's structure and ground state.", "The gap in r²SCAN+rVV10 is typically 20 to 30% too narrow, by our tests."], "values": {"electron_mass_mₑ": 0.58, "electron_masses_by_direction_mₑ": {"along b": 0.44, "at 12° from the normal to the ab plane": 0.45, "at 12° from a": 1.6}, "electron_density_of_states_mass_mₑ": 0.99, "effective_density_of_conduction_states_at_300_K_per_cm3": 2.5e+19, "conduction_bottom_at": "near k = (0.13, 0, −0.19)", "distance_to_the_next_conduction_band_eV": 0.46, "hole_mass_mₑ": 1.6, "hole_masses_by_direction_mₑ": {"along a": 0.77, "along b": 2.5, "normal to the ab plane": 7.8}, "hole_density_of_states_mass_mₑ": 2.6, "effective_density_of_valence_states_at_300_K_per_cm3": 1.1e+20, "valence_top_at": "near k = (0.49, 0, −0.24)", "distance_to_the_next_valence_band_eV": 0.33}, "structure": {"cell": {"a": 5.976, "b": 6.22, "c": 9.264, "beta": 108.03}, "sites": [["Sn", "2a", 0.2311, 0, 0.4376], ["Sb", "2a", 0.1975, 0.9277, 0.8389], ["B", "2a", 0.3386, 0.4254, 0.8007], ["S", "2a", 0.0586, 0.4209, 0.8367], ["S", "2a", 0.0884, 0.411, 0.4205], ["S", "2a", 0.4872, 0.1786, 0.7814], ["S", "2a", 0.4945, 0.6712, 0.7931]], "relaxed_in": "r²SCAN+rVV10", "starting_structure": "a guess, made by putting other elements into another crystal's structure, and relaxing or resizing it with learned potentials"}, "ground_state": {"method": "r²SCAN+rVV10", "program": "dft", "energy_above_hull_meV_per_atom": 0, "magnetic_order": "none"}, "run_times": {"this_property": ["r²SCAN+rVV10 single point with band energies, 5 runs (14 atoms, 30 k-points): from 12 s (bands at 63 k-points) to 38 s (bands at 273 k-points) on 16 vCPUs, summing to 2.2 min.", "r²SCAN+rVV10 single point with band energies (14 atoms, 30 k-points, bands at 2 k-points): 13 s on 4 vCPUs (AMD EPYC).", "BoltzTraP2, band interpolation and Boltzmann transport (14 atoms, 4 bands, 545 irreducible k-points): 5 s on 4 vCPUs (AMD EPYC).", "Together these used 37 vCPU-minutes."]}}